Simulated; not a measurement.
{"series": "Thermal ALD from Ni(EtCp)2 and SiH3CH3", "what_changes": "the film or its face", "about": "These values are gathered from the members' own records, and the series may have further members that aren't given here. A pair of members is compared in the methods that have both. The methods disagree on it if two put it in opposite orders, each by more than any stated margin, and it's otherwise too close to tell if one is within that margin. Signs are counted likewise. A percentage is null where the mean size is within the margin. Agreement between methods doesn't show that they're right.", "quantities": [{"quantity": "the lowest temperature at which the precursor by itself goes on depositing its metal, or a carbide, nitride, oxide or phosphide of it, in K", "methods_and_checks": ["Our own mean-field simulations of thermal ALD on one face of the film, every 25 °C from 50 to 650 °C, with rate constants from plane-wave DFT: rev-vdW-DF2's structures and vibrations, and each functional's single points. Doses are 10 Pa of the precursor for 2 s and 100 Pa of each co-reactant for 10 s. optB88-vdW is close kin to rev-vdW-DF2, and RPBE has no dispersion, which can give a molecule a false barrier to landing. The model has only the film's own surface and buries free carbon only where a quantity says so, so it can miss the decomposition that ends a real window. It assumes that by-products never return, so that an uphill cycle can run, that a dose of Si or B limits itself, and that just one layer of a compound film can react in a cycle, and mixes freely. It also assumes that H and a co-reactant's own species don't crowd the precursor's, though in DFT's layers they do. Many windows rest on that, so a note gives rev-vdW-DF2's value with shared crowding where it differs. Each cycle has its own list of steps, whose choice can change a carbon-bearing precursor's growth hundreds of times, and decide whether there is any. A full layer can jam, since a step's products need their whole size in it, which can give a false lack of growth. Growth can be very sensitive to those sizes: making one residue 7% smaller cut one cycle's a hundredfold, and giving fragments that differ only in H their own sizes, in place of one, moved some onsets by over 200 K, in several functionals alike. Growth counts as the film's where it's near its composition, the precursor doesn't go on depositing with its residues, and no one foreign solid stays favoured, with over one atom a nm² of its foreign elements on the face, through all the doses (in unlimited growth, the precursor's) of the last cycle, or of most of the last ones where they swing. One usually is after some dose, so a real film may be impure. Growth doesn't count as self-limited where a longer dose of the precursor, or of a co-reactant with Al or Zn, was found to raise the deposit steeply, to several layers. All four functionals put every checked deposition from a halide, a carbonyl or RuO4 too far uphill, by about half of its enthalpy's mean size, so a lack of growth, or etching, may be false even where they agree. This model missed our pass mark against published processes (70% of each outcome right, and temperatures within 50 K, better than guessing their median and 75% in order). So did an earlier version, whose cases guided its changes. It ran at its own doses, on flat faces, and is fitted to no case, but wasn't built blind to any. Growth counted, self-limited or not, at any temperature that the paper tried, unless one foreign solid stayed favoured. The figures are rev-vdW-DF2's. Its new cases are too few for a pass. Of 6 processes that grew the metal, it grew it in 3, but all of those are just old cases with one more dose. In 6 that grew an oxide or a nitride, it grew no metal, but nothing else either. For 7 precursors, its temperatures of decomposition were a mean 219 K from the published ones (42% of the absolute temperature; +162 K with its sign), or 120 K (23%; +40 K) if their carbon can become graphite, against 85 K for guessing their median. Many of the published ones are only upper bounds, and one is disputed. On the old cases, which are no test of the changes, it grew the metal in 19 of the 24 that did (RPBE in 4, and rev-vdW-DF2 in 2 if every adsorbate crowds every other), and wrongly in 3 of the 11 that didn't. It was off by 78 K (16%; +58 K) in 18 lowest reported temperatures of growth, against 47 K for guessing, and by 267 K (50%; +255 K) in 8 of decomposition, or 126 K (24%; +37 K) with graphite, against 86 K. Temperatures outside 50 to 650 °C count as those ends, and without graphite 9 of the 15 precursors didn't decompose below 650 °C. Most of the processes that grew the metal burn the ligands of Ru, Rh or Ir, and none confirms the model's growth from a chloride, or of a silicide or an aluminide. The model also missed our pass mark on published processes for Co, Cu, Ni, Pt, W and four nitrides, with no silicide or aluminide among them. They were listed beforehand, but the model was then changed after runs on closely related cycles, and a few weren't calculated. In rev-vdW-DF2 it grew the metal in 13 of 15 that did (7 if every adsorbate crowds every other, and 4 in RPBE), though two of those were only a Cu precursor's own decomposition. The count stayed at 13 until more of nitrogen's steps were added, which made it 14, but that came after these results had been seen, so the gain is no test. It grew the metal in just 2 of 12 more that had been set aside as poorer tests. It grew a conducting nitride in 2 of 10 that did, and only from 450 °C. Of 28 that gave an oxide, another nitride or nothing, it wrongly grew the conductor in 11 (4 with that crowding), and nothing in 14. With O₂ or O₃ as the only co-reactant, all 12 processes of Co, Cu, Ni and W really gave oxides, but it gave the metal in 7. It was off by a mean 122 K (23% of the absolute temperature; +89 K with its sign) in 11 lowest reported temperatures of growth, most of all on the nitrides, against 79 K for guessing their median. In 11 temperatures of decomposition, many only bounds and none on Cu or Ni, it was off by 264 K (51%; +264 K), or 135 K (26%; +84 K) with graphite, against 66 K. Those figures count as 650 °C the 2 that didn't grow below that, and the 7 that didn't decompose (1 with graphite)."], "members": [{"member": "NiSi(010)", "note": "No temperature can be given in r²SCAN+rVV10 and RPBE. With shared crowding, 448 K. Any metal from the precursor by itself grows at this compound face's rates, though it would soon cover the face, so such growth may be false. The precursor's carbon has no sink in the model's main runs, so any that stays shuts the face, and limits the growth by assumption. A lack of deposition by the precursor alone, or a window's upper end, is therefore no sign that it's stable. In the other limit, if its carbon can also become graphite with no barrier, which may be too easy, the precursor alone first goes on depositing at 400 °C in rev-vdW-DF2. Only bare C atoms and chains become graphite, so any other fragments can jam the face, and delay that by over 100 K.", "rev-vdW-DF2": 723.0, "optB88-vdW": 473.0}, {"member": "NiSi(111)", "note": "No temperature can be given in RPBE. With shared crowding, none. Any metal from the precursor by itself grows at this compound face's rates, though it would soon cover the face, so such growth may be false. The precursor's carbon has no sink in the model's main runs, so any that stays shuts the face, and limits the growth by assumption. A lack of deposition by the precursor alone, or a window's upper end, is therefore no sign that it's stable. In the other limit, if its carbon can also become graphite with no barrier, which may be too easy, the precursor alone first goes on depositing at 325 °C in rev-vdW-DF2. Only bare C atoms and chains become graphite, so any other fragments can jam the face, and delay that by over 100 K.", "rev-vdW-DF2": 598.0, "r²SCAN+rVV10": 698.0, "optB88-vdW": 573.0}, {"member": "NiSi₂(111)", "note": "No temperature can be given in RPBE. With shared crowding, none. Any metal from the precursor by itself grows at this compound face's rates, though it would soon cover the face, so such growth may be false. The precursor's carbon has no sink in the model's main runs, so any that stays shuts the face, and limits the growth by assumption. A lack of deposition by the precursor alone, or a window's upper end, is therefore no sign that it's stable. In the other limit, if its carbon can also become graphite with no barrier, which may be too easy, the precursor alone first goes on depositing at 150 °C in rev-vdW-DF2. Only bare C atoms and chains become graphite, so any other fragments can jam the face, and delay that by over 100 K. Near or below the simulated amounts of Ni* and CH3*, DFT's layers rebuild the face or react, so their saturation is unsure, and a real face may go on reacting.", "rev-vdW-DF2": 423.0, "r²SCAN+rVV10": 548.0, "optB88-vdW": 398.0}, {"member": "δ-Ni₂Si(100)", "note": "No temperature can be given in r²SCAN+rVV10 and RPBE. Any metal from the precursor by itself grows at this compound face's rates, though it would soon cover the face, so such growth may be false. The precursor's carbon has no sink in the model's main runs, so any that stays shuts the face, and limits the growth by assumption. A lack of deposition by the precursor alone, or a window's upper end, is therefore no sign that it's stable. In the other limit, if its carbon can also become graphite with no barrier, which may be too easy, the precursor alone first goes on depositing at 225 °C in rev-vdW-DF2. Only bare C atoms and chains become graphite, so any other fragments can jam the face, and delay that by over 100 K.", "rev-vdW-DF2": 498.0, "optB88-vdW": 498.0}], "agreement": {"margin": 25.0, "all methods": {"on_each_member's_sign": {"agree": 4, "disagree": 0}, "on_each_pair's_order": {"agree": 4, "disagree": 1, "too_close_to_tell": 1}}, "optB88-vdW against rev-vdW-DF2": {"on_each_member's_sign": {"agree": 4, "disagree": 0}, "on_each_pair's_order": {"agree": 4, "disagree": 1, "too_close_to_tell": 1}, "mean_difference": -75.0, "mean_absolute_difference_as_percent_of_the_mean_size": 13.4, "mean_absolute_difference_in_changes_between_members_as_percent_of_their_mean_size": 75.0}, "r²SCAN+rVV10 against rev-vdW-DF2": {"on_each_member's_sign": {"agree": 2, "disagree": 0}, "on_each_pair's_order": {"agree": 1, "disagree": 0}, "mean_difference": 112.0, "mean_absolute_difference_as_percent_of_the_mean_size": 22.0, "mean_absolute_difference_in_changes_between_members_as_percent_of_their_mean_size": 14.3}}}, {"quantity": "the lowest temperature at which one dose of the precursor by itself leaves a C atom a nm² in broken ligands, in K", "methods_and_checks": ["Our own mean-field simulations of thermal ALD on one face of the film, every 25 °C from 50 to 650 °C, with rate constants from plane-wave DFT: rev-vdW-DF2's structures and vibrations, and each functional's single points. Doses are 10 Pa of the precursor for 2 s and 100 Pa of each co-reactant for 10 s. optB88-vdW is close kin to rev-vdW-DF2, and RPBE has no dispersion, which can give a molecule a false barrier to landing. The model has only the film's own surface and buries free carbon only where a quantity says so, so it can miss the decomposition that ends a real window. It assumes that by-products never return, so that an uphill cycle can run, that a dose of Si or B limits itself, and that just one layer of a compound film can react in a cycle, and mixes freely. It also assumes that H and a co-reactant's own species don't crowd the precursor's, though in DFT's layers they do. Many windows rest on that, so a note gives rev-vdW-DF2's value with shared crowding where it differs. Each cycle has its own list of steps, whose choice can change a carbon-bearing precursor's growth hundreds of times, and decide whether there is any. A full layer can jam, since a step's products need their whole size in it, which can give a false lack of growth. Growth can be very sensitive to those sizes: making one residue 7% smaller cut one cycle's a hundredfold, and giving fragments that differ only in H their own sizes, in place of one, moved some onsets by over 200 K, in several functionals alike. Growth counts as the film's where it's near its composition, the precursor doesn't go on depositing with its residues, and no one foreign solid stays favoured, with over one atom a nm² of its foreign elements on the face, through all the doses (in unlimited growth, the precursor's) of the last cycle, or of most of the last ones where they swing. One usually is after some dose, so a real film may be impure. Growth doesn't count as self-limited where a longer dose of the precursor, or of a co-reactant with Al or Zn, was found to raise the deposit steeply, to several layers. All four functionals put every checked deposition from a halide, a carbonyl or RuO4 too far uphill, by about half of its enthalpy's mean size, so a lack of growth, or etching, may be false even where they agree. This model missed our pass mark against published processes (70% of each outcome right, and temperatures within 50 K, better than guessing their median and 75% in order). So did an earlier version, whose cases guided its changes. It ran at its own doses, on flat faces, and is fitted to no case, but wasn't built blind to any. Growth counted, self-limited or not, at any temperature that the paper tried, unless one foreign solid stayed favoured. The figures are rev-vdW-DF2's. Its new cases are too few for a pass. Of 6 processes that grew the metal, it grew it in 3, but all of those are just old cases with one more dose. In 6 that grew an oxide or a nitride, it grew no metal, but nothing else either. For 7 precursors, its temperatures of decomposition were a mean 219 K from the published ones (42% of the absolute temperature; +162 K with its sign), or 120 K (23%; +40 K) if their carbon can become graphite, against 85 K for guessing their median. Many of the published ones are only upper bounds, and one is disputed. On the old cases, which are no test of the changes, it grew the metal in 19 of the 24 that did (RPBE in 4, and rev-vdW-DF2 in 2 if every adsorbate crowds every other), and wrongly in 3 of the 11 that didn't. It was off by 78 K (16%; +58 K) in 18 lowest reported temperatures of growth, against 47 K for guessing, and by 267 K (50%; +255 K) in 8 of decomposition, or 126 K (24%; +37 K) with graphite, against 86 K. Temperatures outside 50 to 650 °C count as those ends, and without graphite 9 of the 15 precursors didn't decompose below 650 °C. Most of the processes that grew the metal burn the ligands of Ru, Rh or Ir, and none confirms the model's growth from a chloride, or of a silicide or an aluminide. The model also missed our pass mark on published processes for Co, Cu, Ni, Pt, W and four nitrides, with no silicide or aluminide among them. They were listed beforehand, but the model was then changed after runs on closely related cycles, and a few weren't calculated. In rev-vdW-DF2 it grew the metal in 13 of 15 that did (7 if every adsorbate crowds every other, and 4 in RPBE), though two of those were only a Cu precursor's own decomposition. The count stayed at 13 until more of nitrogen's steps were added, which made it 14, but that came after these results had been seen, so the gain is no test. It grew the metal in just 2 of 12 more that had been set aside as poorer tests. It grew a conducting nitride in 2 of 10 that did, and only from 450 °C. Of 28 that gave an oxide, another nitride or nothing, it wrongly grew the conductor in 11 (4 with that crowding), and nothing in 14. With O₂ or O₃ as the only co-reactant, all 12 processes of Co, Cu, Ni and W really gave oxides, but it gave the metal in 7. It was off by a mean 122 K (23% of the absolute temperature; +89 K with its sign) in 11 lowest reported temperatures of growth, most of all on the nitrides, against 79 K for guessing their median. In 11 temperatures of decomposition, many only bounds and none on Cu or Ni, it was off by 264 K (51%; +264 K), or 135 K (26%; +84 K) with graphite, against 66 K. Those figures count as 650 °C the 2 that didn't grow below that, and the 7 that didn't decompose (1 with graphite)."], "members": [{"member": "NiSi(010)", "note": "None up to 923 K in RPBE. Perhaps lower in rev-vdW-DF2, r²SCAN+rVV10 and optB88-vdW. Any metal from the precursor by itself grows at this compound face's rates, though it would soon cover the face, so such growth may be false. The precursor's carbon has no sink in the model's main runs, so any that stays shuts the face, and limits the growth by assumption. A lack of deposition by the precursor alone, or a window's upper end, is therefore no sign that it's stable. In the other limit, if its carbon can also become graphite with no barrier, which may be too easy, the precursor alone first goes on depositing at 400 °C in rev-vdW-DF2. Only bare C atoms and chains become graphite, so any other fragments can jam the face, and delay that by over 100 K.", "rev-vdW-DF2": 323.0, "r²SCAN+rVV10": 323.0, "optB88-vdW": 323.0}, {"member": "NiSi(111)", "note": "None up to 923 K in RPBE. Perhaps lower in rev-vdW-DF2, r²SCAN+rVV10 and optB88-vdW. Any metal from the precursor by itself grows at this compound face's rates, though it would soon cover the face, so such growth may be false. The precursor's carbon has no sink in the model's main runs, so any that stays shuts the face, and limits the growth by assumption. A lack of deposition by the precursor alone, or a window's upper end, is therefore no sign that it's stable. In the other limit, if its carbon can also become graphite with no barrier, which may be too easy, the precursor alone first goes on depositing at 325 °C in rev-vdW-DF2. Only bare C atoms and chains become graphite, so any other fragments can jam the face, and delay that by over 100 K.", "rev-vdW-DF2": 323.0, "r²SCAN+rVV10": 323.0, "optB88-vdW": 323.0}, {"member": "NiSi₂(111)", "note": "None up to 923 K in RPBE. Perhaps lower in rev-vdW-DF2, r²SCAN+rVV10 and optB88-vdW. Any metal from the precursor by itself grows at this compound face's rates, though it would soon cover the face, so such growth may be false. The precursor's carbon has no sink in the model's main runs, so any that stays shuts the face, and limits the growth by assumption. A lack of deposition by the precursor alone, or a window's upper end, is therefore no sign that it's stable. In the other limit, if its carbon can also become graphite with no barrier, which may be too easy, the precursor alone first goes on depositing at 150 °C in rev-vdW-DF2. Only bare C atoms and chains become graphite, so any other fragments can jam the face, and delay that by over 100 K. Near or below the simulated amounts of Ni* and CH3*, DFT's layers rebuild the face or react, so their saturation is unsure, and a real face may go on reacting.", "rev-vdW-DF2": 323.0, "r²SCAN+rVV10": 323.0, "optB88-vdW": 323.0}, {"member": "δ-Ni₂Si(100)", "note": "None up to 923 K in RPBE. Perhaps lower in rev-vdW-DF2, r²SCAN+rVV10 and optB88-vdW. Any metal from the precursor by itself grows at this compound face's rates, though it would soon cover the face, so such growth may be false. The precursor's carbon has no sink in the model's main runs, so any that stays shuts the face, and limits the growth by assumption. A lack of deposition by the precursor alone, or a window's upper end, is therefore no sign that it's stable. In the other limit, if its carbon can also become graphite with no barrier, which may be too easy, the precursor alone first goes on depositing at 225 °C in rev-vdW-DF2. Only bare C atoms and chains become graphite, so any other fragments can jam the face, and delay that by over 100 K.", "rev-vdW-DF2": 323.0, "r²SCAN+rVV10": 323.0, "optB88-vdW": 323.0}], "agreement": {"margin": 25.0, "all methods": {"on_each_member's_sign": {"agree": 4, "disagree": 0}, "on_each_pair's_order": {"agree": 0, "disagree": 0, "too_close_to_tell": 6}}, "r²SCAN+rVV10 against rev-vdW-DF2": {"on_each_member's_sign": {"agree": 4, "disagree": 0}, "on_each_pair's_order": {"agree": 0, "disagree": 0, "too_close_to_tell": 6}, "mean_difference": 0.0, "mean_absolute_difference_as_percent_of_the_mean_size": 0.0, "mean_absolute_difference_in_changes_between_members_as_percent_of_their_mean_size": null}, "optB88-vdW against rev-vdW-DF2": {"on_each_member's_sign": {"agree": 4, "disagree": 0}, "on_each_pair's_order": {"agree": 0, "disagree": 0, "too_close_to_tell": 6}, "mean_difference": 0.0, "mean_absolute_difference_as_percent_of_the_mean_size": 0.0, "mean_absolute_difference_in_changes_between_members_as_percent_of_their_mean_size": null}}}, {"quantity": "the lowest temperature at which the precursor by itself goes on depositing if its carbon can also become graphite with no barrier, in K", "methods_and_checks": ["Our own mean-field simulations of thermal ALD on one face of the film, every 25 °C from 50 to 650 °C, with rate constants from plane-wave DFT: rev-vdW-DF2's structures and vibrations, and each functional's single points. Doses are 10 Pa of the precursor for 2 s and 100 Pa of each co-reactant for 10 s. optB88-vdW is close kin to rev-vdW-DF2, and RPBE has no dispersion, which can give a molecule a false barrier to landing. The model has only the film's own surface and buries free carbon only where a quantity says so, so it can miss the decomposition that ends a real window. It assumes that by-products never return, so that an uphill cycle can run, that a dose of Si or B limits itself, and that just one layer of a compound film can react in a cycle, and mixes freely. It also assumes that H and a co-reactant's own species don't crowd the precursor's, though in DFT's layers they do. Many windows rest on that, so a note gives rev-vdW-DF2's value with shared crowding where it differs. Each cycle has its own list of steps, whose choice can change a carbon-bearing precursor's growth hundreds of times, and decide whether there is any. A full layer can jam, since a step's products need their whole size in it, which can give a false lack of growth. Growth can be very sensitive to those sizes: making one residue 7% smaller cut one cycle's a hundredfold, and giving fragments that differ only in H their own sizes, in place of one, moved some onsets by over 200 K, in several functionals alike. Growth counts as the film's where it's near its composition, the precursor doesn't go on depositing with its residues, and no one foreign solid stays favoured, with over one atom a nm² of its foreign elements on the face, through all the doses (in unlimited growth, the precursor's) of the last cycle, or of most of the last ones where they swing. One usually is after some dose, so a real film may be impure. Growth doesn't count as self-limited where a longer dose of the precursor, or of a co-reactant with Al or Zn, was found to raise the deposit steeply, to several layers. All four functionals put every checked deposition from a halide, a carbonyl or RuO4 too far uphill, by about half of its enthalpy's mean size, so a lack of growth, or etching, may be false even where they agree. This model missed our pass mark against published processes (70% of each outcome right, and temperatures within 50 K, better than guessing their median and 75% in order). So did an earlier version, whose cases guided its changes. It ran at its own doses, on flat faces, and is fitted to no case, but wasn't built blind to any. Growth counted, self-limited or not, at any temperature that the paper tried, unless one foreign solid stayed favoured. The figures are rev-vdW-DF2's. Its new cases are too few for a pass. Of 6 processes that grew the metal, it grew it in 3, but all of those are just old cases with one more dose. In 6 that grew an oxide or a nitride, it grew no metal, but nothing else either. For 7 precursors, its temperatures of decomposition were a mean 219 K from the published ones (42% of the absolute temperature; +162 K with its sign), or 120 K (23%; +40 K) if their carbon can become graphite, against 85 K for guessing their median. Many of the published ones are only upper bounds, and one is disputed. On the old cases, which are no test of the changes, it grew the metal in 19 of the 24 that did (RPBE in 4, and rev-vdW-DF2 in 2 if every adsorbate crowds every other), and wrongly in 3 of the 11 that didn't. It was off by 78 K (16%; +58 K) in 18 lowest reported temperatures of growth, against 47 K for guessing, and by 267 K (50%; +255 K) in 8 of decomposition, or 126 K (24%; +37 K) with graphite, against 86 K. Temperatures outside 50 to 650 °C count as those ends, and without graphite 9 of the 15 precursors didn't decompose below 650 °C. Most of the processes that grew the metal burn the ligands of Ru, Rh or Ir, and none confirms the model's growth from a chloride, or of a silicide or an aluminide. The model also missed our pass mark on published processes for Co, Cu, Ni, Pt, W and four nitrides, with no silicide or aluminide among them. They were listed beforehand, but the model was then changed after runs on closely related cycles, and a few weren't calculated. In rev-vdW-DF2 it grew the metal in 13 of 15 that did (7 if every adsorbate crowds every other, and 4 in RPBE), though two of those were only a Cu precursor's own decomposition. The count stayed at 13 until more of nitrogen's steps were added, which made it 14, but that came after these results had been seen, so the gain is no test. It grew the metal in just 2 of 12 more that had been set aside as poorer tests. It grew a conducting nitride in 2 of 10 that did, and only from 450 °C. Of 28 that gave an oxide, another nitride or nothing, it wrongly grew the conductor in 11 (4 with that crowding), and nothing in 14. With O₂ or O₃ as the only co-reactant, all 12 processes of Co, Cu, Ni and W really gave oxides, but it gave the metal in 7. It was off by a mean 122 K (23% of the absolute temperature; +89 K with its sign) in 11 lowest reported temperatures of growth, most of all on the nitrides, against 79 K for guessing their median. In 11 temperatures of decomposition, many only bounds and none on Cu or Ni, it was off by 264 K (51%; +264 K), or 135 K (26%; +84 K) with graphite, against 66 K. Those figures count as 650 °C the 2 that didn't grow below that, and the 7 that didn't decompose (1 with graphite)."], "members": [{"member": "NiSi(010)", "note": "No temperature can be given in RPBE. With shared crowding, 448 K. Any metal from the precursor by itself grows at this compound face's rates, though it would soon cover the face, so such growth may be false. The precursor's carbon has no sink in the model's main runs, so any that stays shuts the face, and limits the growth by assumption. A lack of deposition by the precursor alone, or a window's upper end, is therefore no sign that it's stable. In the other limit, if its carbon can also become graphite with no barrier, which may be too easy, the precursor alone first goes on depositing at 400 °C in rev-vdW-DF2. Only bare C atoms and chains become graphite, so any other fragments can jam the face, and delay that by over 100 K.", "rev-vdW-DF2": 673.0, "r²SCAN+rVV10": 723.0, "optB88-vdW": 473.0}, {"member": "NiSi(111)", "note": "No temperature can be given in RPBE. With shared crowding, none. Any metal from the precursor by itself grows at this compound face's rates, though it would soon cover the face, so such growth may be false. The precursor's carbon has no sink in the model's main runs, so any that stays shuts the face, and limits the growth by assumption. A lack of deposition by the precursor alone, or a window's upper end, is therefore no sign that it's stable. In the other limit, if its carbon can also become graphite with no barrier, which may be too easy, the precursor alone first goes on depositing at 325 °C in rev-vdW-DF2. Only bare C atoms and chains become graphite, so any other fragments can jam the face, and delay that by over 100 K.", "rev-vdW-DF2": 598.0, "r²SCAN+rVV10": 698.0, "optB88-vdW": 573.0}, {"member": "NiSi₂(111)", "note": "No temperature can be given in RPBE. With shared crowding, none. Any metal from the precursor by itself grows at this compound face's rates, though it would soon cover the face, so such growth may be false. The precursor's carbon has no sink in the model's main runs, so any that stays shuts the face, and limits the growth by assumption. A lack of deposition by the precursor alone, or a window's upper end, is therefore no sign that it's stable. In the other limit, if its carbon can also become graphite with no barrier, which may be too easy, the precursor alone first goes on depositing at 150 °C in rev-vdW-DF2. Only bare C atoms and chains become graphite, so any other fragments can jam the face, and delay that by over 100 K. Near or below the simulated amounts of Ni* and CH3*, DFT's layers rebuild the face or react, so their saturation is unsure, and a real face may go on reacting.", "rev-vdW-DF2": 423.0, "r²SCAN+rVV10": 548.0, "optB88-vdW": 398.0}, {"member": "δ-Ni₂Si(100)", "note": "No temperature can be given in RPBE. Any metal from the precursor by itself grows at this compound face's rates, though it would soon cover the face, so such growth may be false. The precursor's carbon has no sink in the model's main runs, so any that stays shuts the face, and limits the growth by assumption. A lack of deposition by the precursor alone, or a window's upper end, is therefore no sign that it's stable. In the other limit, if its carbon can also become graphite with no barrier, which may be too easy, the precursor alone first goes on depositing at 225 °C in rev-vdW-DF2. Only bare C atoms and chains become graphite, so any other fragments can jam the face, and delay that by over 100 K.", "rev-vdW-DF2": 498.0, "r²SCAN+rVV10": 748.0, "optB88-vdW": 498.0}], "agreement": {"margin": 25.0, "all methods": {"on_each_member's_sign": {"agree": 4, "disagree": 0}, "on_each_pair's_order": {"agree": 3, "disagree": 2, "too_close_to_tell": 1}}, "r²SCAN+rVV10 against rev-vdW-DF2": {"on_each_member's_sign": {"agree": 4, "disagree": 0}, "on_each_pair's_order": {"agree": 3, "disagree": 1, "too_close_to_tell": 2}, "mean_difference": 131.0, "mean_absolute_difference_as_percent_of_the_mean_size": 24.0, "mean_absolute_difference_in_changes_between_members_as_percent_of_their_mean_size": 73.5}, "optB88-vdW against rev-vdW-DF2": {"on_each_member's_sign": {"agree": 4, "disagree": 0}, "on_each_pair's_order": {"agree": 4, "disagree": 1, "too_close_to_tell": 1}, "mean_difference": -62.5, "mean_absolute_difference_as_percent_of_the_mean_size": 11.4, "mean_absolute_difference_in_changes_between_members_as_percent_of_their_mean_size": 70.6}}}, {"quantity": "the width of the film's window of self-limited growth up to 400 °C, in K (25 for each temperature in it)", "methods_and_checks": ["Our own mean-field simulations of thermal ALD on one face of the film, every 25 °C from 50 to 650 °C, with rate constants from plane-wave DFT: rev-vdW-DF2's structures and vibrations, and each functional's single points. Doses are 10 Pa of the precursor for 2 s and 100 Pa of each co-reactant for 10 s. optB88-vdW is close kin to rev-vdW-DF2, and RPBE has no dispersion, which can give a molecule a false barrier to landing. The model has only the film's own surface and buries free carbon only where a quantity says so, so it can miss the decomposition that ends a real window. It assumes that by-products never return, so that an uphill cycle can run, that a dose of Si or B limits itself, and that just one layer of a compound film can react in a cycle, and mixes freely. It also assumes that H and a co-reactant's own species don't crowd the precursor's, though in DFT's layers they do. Many windows rest on that, so a note gives rev-vdW-DF2's value with shared crowding where it differs. Each cycle has its own list of steps, whose choice can change a carbon-bearing precursor's growth hundreds of times, and decide whether there is any. A full layer can jam, since a step's products need their whole size in it, which can give a false lack of growth. Growth can be very sensitive to those sizes: making one residue 7% smaller cut one cycle's a hundredfold, and giving fragments that differ only in H their own sizes, in place of one, moved some onsets by over 200 K, in several functionals alike. Growth counts as the film's where it's near its composition, the precursor doesn't go on depositing with its residues, and no one foreign solid stays favoured, with over one atom a nm² of its foreign elements on the face, through all the doses (in unlimited growth, the precursor's) of the last cycle, or of most of the last ones where they swing. One usually is after some dose, so a real film may be impure. Growth doesn't count as self-limited where a longer dose of the precursor, or of a co-reactant with Al or Zn, was found to raise the deposit steeply, to several layers. All four functionals put every checked deposition from a halide, a carbonyl or RuO4 too far uphill, by about half of its enthalpy's mean size, so a lack of growth, or etching, may be false even where they agree. This model missed our pass mark against published processes (70% of each outcome right, and temperatures within 50 K, better than guessing their median and 75% in order). So did an earlier version, whose cases guided its changes. It ran at its own doses, on flat faces, and is fitted to no case, but wasn't built blind to any. Growth counted, self-limited or not, at any temperature that the paper tried, unless one foreign solid stayed favoured. The figures are rev-vdW-DF2's. Its new cases are too few for a pass. Of 6 processes that grew the metal, it grew it in 3, but all of those are just old cases with one more dose. In 6 that grew an oxide or a nitride, it grew no metal, but nothing else either. For 7 precursors, its temperatures of decomposition were a mean 219 K from the published ones (42% of the absolute temperature; +162 K with its sign), or 120 K (23%; +40 K) if their carbon can become graphite, against 85 K for guessing their median. Many of the published ones are only upper bounds, and one is disputed. On the old cases, which are no test of the changes, it grew the metal in 19 of the 24 that did (RPBE in 4, and rev-vdW-DF2 in 2 if every adsorbate crowds every other), and wrongly in 3 of the 11 that didn't. It was off by 78 K (16%; +58 K) in 18 lowest reported temperatures of growth, against 47 K for guessing, and by 267 K (50%; +255 K) in 8 of decomposition, or 126 K (24%; +37 K) with graphite, against 86 K. Temperatures outside 50 to 650 °C count as those ends, and without graphite 9 of the 15 precursors didn't decompose below 650 °C. Most of the processes that grew the metal burn the ligands of Ru, Rh or Ir, and none confirms the model's growth from a chloride, or of a silicide or an aluminide. The model also missed our pass mark on published processes for Co, Cu, Ni, Pt, W and four nitrides, with no silicide or aluminide among them. They were listed beforehand, but the model was then changed after runs on closely related cycles, and a few weren't calculated. In rev-vdW-DF2 it grew the metal in 13 of 15 that did (7 if every adsorbate crowds every other, and 4 in RPBE), though two of those were only a Cu precursor's own decomposition. The count stayed at 13 until more of nitrogen's steps were added, which made it 14, but that came after these results had been seen, so the gain is no test. It grew the metal in just 2 of 12 more that had been set aside as poorer tests. It grew a conducting nitride in 2 of 10 that did, and only from 450 °C. Of 28 that gave an oxide, another nitride or nothing, it wrongly grew the conductor in 11 (4 with that crowding), and nothing in 14. With O₂ or O₃ as the only co-reactant, all 12 processes of Co, Cu, Ni and W really gave oxides, but it gave the metal in 7. It was off by a mean 122 K (23% of the absolute temperature; +89 K with its sign) in 11 lowest reported temperatures of growth, most of all on the nitrides, against 79 K for guessing their median. In 11 temperatures of decomposition, many only bounds and none on Cu or Ni, it was off by 264 K (51%; +264 K), or 135 K (26%; +84 K) with graphite, against 66 K. Those figures count as 650 °C the 2 that didn't grow below that, and the 7 that didn't decompose (1 with graphite)."], "members": [{"member": "NiSi(010)", "note": "Any metal from the precursor by itself grows at this compound face's rates, though it would soon cover the face, so such growth may be false. The precursor's carbon has no sink in the model's main runs, so any that stays shuts the face, and limits the growth by assumption. A lack of deposition by the precursor alone, or a window's upper end, is therefore no sign that it's stable. In the other limit, if its carbon can also become graphite with no barrier, which may be too easy, the precursor alone first goes on depositing at 400 °C in rev-vdW-DF2. Only bare C atoms and chains become graphite, so any other fragments can jam the face, and delay that by over 100 K. At 400 °C in optB88-vdW the cycles don't settle, but swing, and their mean is given. Such swings need the model's uniform layer, and may not be real.", "rev-vdW-DF2": 0.0, "r²SCAN+rVV10": 0.0, "optB88-vdW": 0.0, "RPBE": 0.0}, {"member": "NiSi(111)", "note": "Any metal from the precursor by itself grows at this compound face's rates, though it would soon cover the face, so such growth may be false. The precursor's carbon has no sink in the model's main runs, so any that stays shuts the face, and limits the growth by assumption. A lack of deposition by the precursor alone, or a window's upper end, is therefore no sign that it's stable. In the other limit, if its carbon can also become graphite with no barrier, which may be too easy, the precursor alone first goes on depositing at 325 °C in rev-vdW-DF2. Only bare C atoms and chains become graphite, so any other fragments can jam the face, and delay that by over 100 K.", "rev-vdW-DF2": 0.0, "r²SCAN+rVV10": 0.0, "optB88-vdW": 0.0, "RPBE": 0.0}, {"member": "NiSi₂(111)", "note": "Any metal from the precursor by itself grows at this compound face's rates, though it would soon cover the face, so such growth may be false. The precursor's carbon has no sink in the model's main runs, so any that stays shuts the face, and limits the growth by assumption. A lack of deposition by the precursor alone, or a window's upper end, is therefore no sign that it's stable. In the other limit, if its carbon can also become graphite with no barrier, which may be too easy, the precursor alone first goes on depositing at 150 °C in rev-vdW-DF2. Only bare C atoms and chains become graphite, so any other fragments can jam the face, and delay that by over 100 K. Growth counts as self-limited at 500 to 525 °C in r²SCAN+rVV10, though it's unlimited at a lower temperature. Only thresholds tell the two apart, so it may still rise in step with the dose. At 100 °C in optB88-vdW, where no growth is given, Ni starts to deposit within 200 more cycles, though perhaps not as the pure film. A functional was run so long at one temperature at most, so growth may start late at others too. At 325 °C in r²SCAN+rVV10 the cycles don't settle, but swing, and their mean is given. Such swings need the model's uniform layer, and may not be real. Near or below the simulated amounts of Ni* and CH3*, DFT's layers rebuild the face or react, so their saturation is unsure, and a real face may go on reacting.", "rev-vdW-DF2": 0.0, "r²SCAN+rVV10": 0.0, "optB88-vdW": 0.0, "RPBE": 0.0}, {"member": "δ-Ni₂Si(100)", "note": "Any metal from the precursor by itself grows at this compound face's rates, though it would soon cover the face, so such growth may be false. The precursor's carbon has no sink in the model's main runs, so any that stays shuts the face, and limits the growth by assumption. A lack of deposition by the precursor alone, or a window's upper end, is therefore no sign that it's stable. In the other limit, if its carbon can also become graphite with no barrier, which may be too easy, the precursor alone first goes on depositing at 225 °C in rev-vdW-DF2. Only bare C atoms and chains become graphite, so any other fragments can jam the face, and delay that by over 100 K. Near or below the simulated amounts of Si*, DFT's layers rebuild the face or react, so their saturation is unsure, and a real face may go on reacting.", "rev-vdW-DF2": 0.0, "r²SCAN+rVV10": 0.0, "optB88-vdW": 0.0, "RPBE": 0.0}], "agreement": {"margin": 25.0, "all methods but RPBE": {"on_each_member's_sign": {"agree": 0, "disagree": 0, "too_close_to_tell": 4}, "on_each_pair's_order": {"agree": 0, "disagree": 0, "too_close_to_tell": 6}}, "all methods": {"on_each_member's_sign": {"agree": 0, "disagree": 0, "too_close_to_tell": 4}, "on_each_pair's_order": {"agree": 0, "disagree": 0, "too_close_to_tell": 6}}, "r²SCAN+rVV10 against rev-vdW-DF2": {"on_each_member's_sign": {"agree": 0, "disagree": 0, "too_close_to_tell": 4}, "on_each_pair's_order": {"agree": 0, "disagree": 0, "too_close_to_tell": 6}, "mean_difference": 0.0, "mean_absolute_difference_as_percent_of_the_mean_size": null, "mean_absolute_difference_in_changes_between_members_as_percent_of_their_mean_size": null}, "optB88-vdW against rev-vdW-DF2": {"on_each_member's_sign": {"agree": 0, "disagree": 0, "too_close_to_tell": 4}, "on_each_pair's_order": {"agree": 0, "disagree": 0, "too_close_to_tell": 6}, "mean_difference": 0.0, "mean_absolute_difference_as_percent_of_the_mean_size": null, "mean_absolute_difference_in_changes_between_members_as_percent_of_their_mean_size": null}, "RPBE against rev-vdW-DF2": {"on_each_member's_sign": {"agree": 0, "disagree": 0, "too_close_to_tell": 4}, "on_each_pair's_order": {"agree": 0, "disagree": 0, "too_close_to_tell": 6}, "mean_difference": 0.0, "mean_absolute_difference_as_percent_of_the_mean_size": null, "mean_absolute_difference_in_changes_between_members_as_percent_of_their_mean_size": null}}}]}